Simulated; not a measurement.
{"formula": "CuAl3Se5", "space_group": "P1", "property": "lattice thermal conductivity", "of": {"temperature_K": 600}, "method": {"name": "the phonons' Boltzmann equation with three-phonon, four-phonon and isotope scattering, and wave-like tunnelling between branches, on forces from r²SCAN", "program": "The DFT code, phono3py 4.13 and FourPhonon 1.3, with our own scripts for the force constants", "known_error": "In our test of r²SCAN near 300 K on 44 crystals that are bonded in three dimensions, it lay typically 13% above single crystals' measured values and 50% above polycrystals', and one in ten was off by a factor of 2."}, "notes": ["The crystal is taken as perfectly ordered, and any mixing of its elements on one kind of site, as in a solid solution, would usually lower the conductivity, and greatly if their masses differ widely.", "The conductivity is a mean over directions, for the perfect lattice as it is at 0 K, whether or not that survives to this temperature.", "The force constants were fitted to the forces in 296 randomly displaced supercells, with Born charges found by perturbation theory with r²SCAN.", "The strongest bonds set the cubic forces' share, which says little of a loosely held atom.", "The carriers' medians are weighted by the heat that each mode carries, and that of the free path needn't be the product of the other two. These medians follow whichever modes still carry the heat, so more scattering can raise them.", "Branches are counted from the lowest at each wavevector.", "The phonons' mesh has 1,053 wavevectors, and a listed mode's share of the heat is that of all its equivalent wavevectors together. The modes nearest Γ also stand for the longer waves that the mesh misses, so their shares, and those of the lowest frequencies, depend on the mesh. The four-phonon rates are sampled at random, so the lifetime and share of a mode that is scattered mostly that way can be far off.", "Tunnelling between branches is in the conductivity, and is left out of the shares of the heat and of the medians.", "An element's sites are numbered in the order in which the structure lists them.", "Wavevectors q are in the reciprocal axes of the conventional cell.", "The remaining notes are on the crystal's structure and ground state.", "r²SCAN puts Cu's and Ag's filled d levels too high, so such a compound's gap is typically 0.6 to 1.1 eV too narrow, and can close."], "values": {"conductivity_W_per_m_K": 2.6, "conductivity_by_axis_W_per_m_K": {"a": 2.5, "b": 2.8, "c": 2.4}, "principal_conductivities_W_per_m_K": [2.3, 2.5, 2.9], "isotopically_pure_conductivity_W_per_m_K": 2.6, "conductivity_in_100_nm_grains_W_per_m_K": 1.5, "conductivity_by_axis_within_one_100_nm_grain_W_per_m_K": {"a": 1.5, "b": 1.6, "c": 1.4}, "frequency_below_which_heat_is_carried_in_100_nm_grains_cm-1": {"50%": 40, "90%": 97}, "percent_of_heat_by_the_lowest_three_branches_in_100_nm_grains": 84, "lattice_thermal_diffusivity_mm2_per_s": 1.5, "isochoric_heat_capacity_MJ_per_m3_K": 1.72, "heat_carriers": {"median_free_path_nm": 71, "median_speed_km_per_s": 2.6, "median_lifetime_ps": 24, "percent_of_heat_capacity_that_carries_half_the_heat": 0.38}, "frequency_below_which_heat_is_carried_cm-1": {"50%": 31, "90%": 59}, "percent_of_heat_by_frequency_cm-1": {"0 to 20": 21, "20 to 40": 46, "40 to 60": 23, "60 to 80": 2, "80 to 100": 2, "100 to 120": 2, "over 120": 4}, "percent_of_heat_by_branch": {"1": 42, "2": 31, "3": 18, "4": 1, "5": 1, "6": 1, "7 to 27": 6}, "modes_that_carry_the_most_heat": [{"branch": 1, "at": "q = (0, 1/9, 0)", "equivalent_wavevectors": 2, "frequency_cm-1": 14, "speed_km_per_s": 2.7, "lifetime_ps": 130, "percent_of_heat": 2.8}, {"branch": 1, "at": "q = (1/13, 0, 0)", "equivalent_wavevectors": 2, "frequency_cm-1": 12, "speed_km_per_s": 2.6, "lifetime_ps": 140, "percent_of_heat": 2.5}, {"branch": 3, "at": "q = (1/13, 0, 0)", "equivalent_wavevectors": 2, "frequency_cm-1": 24, "speed_km_per_s": 4.5, "lifetime_ps": 47, "percent_of_heat": 2.4}, {"branch": 1, "at": "q = (1/13, 0, 1/9)", "equivalent_wavevectors": 2, "frequency_cm-1": 14, "speed_km_per_s": 2.3, "lifetime_ps": 140, "percent_of_heat": 2.1}, {"branch": 3, "at": "q = (0, 1/9, 0)", "equivalent_wavevectors": 2, "frequency_cm-1": 27, "speed_km_per_s": 4.4, "lifetime_ps": 38, "percent_of_heat": 2.1}, {"branch": 2, "at": "q = (1/13, 0, 1/9)", "equivalent_wavevectors": 2, "frequency_cm-1": 17, "speed_km_per_s": 3.0, "lifetime_ps": 84, "percent_of_heat": 2.0}, {"branch": 2, "at": "q = (1/13, 0, 0)", "equivalent_wavevectors": 2, "frequency_cm-1": 16, "speed_km_per_s": 3.3, "lifetime_ps": 72, "percent_of_heat": 2.0}, {"branch": 1, "at": "q = (0, 0, 1/9)", "equivalent_wavevectors": 2, "frequency_cm-1": 13, "speed_km_per_s": 2.6, "lifetime_ps": 100, "percent_of_heat": 2.0}], "heat_capacity_weighted_anharmonic_linewidth_percent_of_frequency": 3.9, "cubic_forces_at_classical_thermal_displacements_percent_of_harmonic": 26, "four_phonon_percent_of_heat_carrying_phonons_scattering": 17, "tunnelling_percent_of_conductivity": 6}, "structure": {"cell": {"a": 5.534, "b": 6.728, "c": 6.799, "alpha": 79.7, "beta": 65.99, "gamma": 65.78}, "sites": [["Cu", "1a", 0, 0, 0], ["Al", "1a", 0.2342, 0.2025, 0.4084], ["Al", "1a", 0.6225, 0.5901, 0.1995], ["Al", "1a", 0.7956, 0.8021, 0.6193], ["Se", "1a", 0.1613, 0.9018, 0.3084], ["Se", "1a", 0.3631, 0.1087, 0.713], ["Se", "1a", 0.5522, 0.3072, 0.0952], ["Se", "1a", 0.7592, 0.4923, 0.5127], ["Se", "1a", 0.97, 0.6861, 0.9027]], "relaxed_in": "r²SCAN", "starting_structure": "a guess, made by putting other elements into another crystal's structure, and relaxing or resizing it with learned potentials"}, "ground_state": {"method": "r²SCAN", "program": "dft", "energy_above_hull_meV_per_atom": 2, "magnetic_order": "none"}, "notes_on_the_results": {"notes": ["The direction of the lowest principal value lies 17° from the normal to a and b.", "The conductivity would be 20% higher without four-phonon scattering, and unchanged in the relaxation-time approximation.", "Our own correction for the longest sound waves, which phono3py's mesh samples poorly, gives 16% of the conductivity.", "The grains' walls are taken to scatter every phonon. The conductivity in grains includes 0.17 W/(m K) of tunnelling, which was calculated again with the walls' scattering added to the modes' widths. The values by axis within one grain include tunnelling.", "Tunnelling isn't calculated again for the mean values without four-phonon scattering and with one isotope of each element, but is held at 0.17 W/(m K).", "By the fitted force constants, the lowest optical mode at Γ is 77 cm⁻¹, with 56% of its kinetic energy on Se (25% on Se5) and 38% on Cu; and the lowest mode of the waves that double the cell, at q = (0, 0, 1/2), is 49 cm⁻¹, with 67% of its kinetic energy on Se (22% on Se3 and 19% on Se1), 20% on Cu and 14% on Al. A mode can be low because its atoms are heavy, so these shares needn't show which atom is held most loosely.", "A separate calculation of its harmonic spectrum, by frozen waves, found no imaginary mode at its own wavevectors."]}, "run_times": {"this_property": ["Drawing of randomly displaced supercells: 2 s on 4 vCPUs (AMD EPYC).", "r²SCAN single point, 152 runs: from 7 s (45 atoms, 6 k-points) to 49 s (45 atoms, 3×3×3 k-mesh) on 16 vCPUs, summing to 31 min.", "r²SCAN single point, 148 runs: from 12 s (27 atoms, 2×2×2 k-mesh) to 29 s (36 atoms, 9 k-points) on 4 vCPUs (AMD EPYC), summing to 50 min.", "r²SCAN DFPT permittivity and Born charges with their ground state (9 atoms, 80 k-points, further k-points of its own for the field's response): 35 s on 16 vCPUs (AMD EPYC).", "phono3py and FourPhonon, phonon Boltzmann transport with three-phonon scattering and randomly sampled four-phonon processes, after a fit of force constants to given forces (9 atoms, 1,053 three-phonon q-points): 12 min on 16 vCPUs (Intel Xeon).", "Together these used 15 vCPU-hours."]}}